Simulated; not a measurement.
{"formula": "UTeO6", "space_group": "P2_1/c", "property": "orbital make-up of the electronic states", "method": {"name": "r²SCAN, with Löwdin's projections of the states", "program": "our DFT code", "known_error": "In our tests on 61 crystals, our DFT code and VASP agreed within 0.05 eV on a centre and 1 point on a share nine times in ten, but another choice of orbitals often changes a share by 10 to 60% of itself, and typically moves a centre by 0.1 eV, or by 0.3 for an early metal's d and 0.7 for a metal's p."}, "notes": ["Our DFT code projects the states on free atoms' orbitals, made orthogonal by Löwdin's method, and our own script averages over energy, so counts and shares are approximate.", "A shell's centre is the mean energy of the middle 80% of its filled states, over all its element's atoms, and its marks are the means around their 10% and 90% points. Its count includes its share of the bonds, so a formally empty shell has one too.", "What a shell has below the lowest energy that is counted, as in the 2s bands of N, O and F, is left out, so its count can be short.", "Energies are from the valence-band top, and states are counted down to −12 eV, or −17 for Te 5s. A shell may have gaps between its marks, so its centre is a mean and needn't be a level. Weight in a distant band can pull a mark far out, and the centre too.", "In reality the 5f states of U are much changed by spin–orbit coupling and by correlation, which are left out, so their figures are only a rough guide.", "The shares of the highest filled and the lowest empty state are means over any states that are degenerate with them. Those within 0.3 eV can differ, since a flatter band nearby can outweigh that state.", "The rest of the states lies in shells that aren't named, such as most elements' outer s, or in no orbital, as between the atoms. Most metals' empty p shells aren't projected on, so their neighbours' counts and shares take in part of that weight.", "The d shell of U is wide enough to take in part of the neighbours' states, so its weight in the filled states can be too high.", "These states are calculated without spin–orbit coupling, which would split Te 5p.", "The remaining notes are on the crystal's structure and ground state.", "Where empty 5f levels set the gap, that in r²SCAN can be far narrower than a hybrid functional's, and we haven't tested it against measurement.", "With spin–orbit coupling a gap in r²SCAN is usually too narrow, so it needn't be nearer the real one than the gap without."], "structure": {"cell": {"a": 5.434, "b": 5.569, "c": 9.481, "beta": 124.93}, "sites": [["U", "2a", 0, 0, 0], ["Te", "2d", 0.5, 0, 0.5], ["O", "4e", 0.1803, 0.0108, 0.2601], ["O", "4e", 0.2626, 0.7047, 0.0401], ["O", "4e", 0.3374, 0.2244, 0.0395]], "relaxed_in": "r²SCAN", "starting_structure": "a guess, made by putting other elements into another crystal's structure, and relaxing or resizing it with learned potentials"}, "values": {"filled_shells": {"U 6d": {"electrons_per_atom": 1.7, "centre_eV": -3.31, "lower_mark_eV": -6.5, "upper_mark_eV": -1.8}, "U 5f": {"electrons_per_atom": 2.4, "centre_eV": -2.15, "lower_mark_eV": -4.4, "upper_mark_eV": -0.9}, "Te 5s": {"electrons_per_atom": 0.7, "centre_eV": -9.58, "lower_mark_eV": -15.7, "upper_mark_eV": -7.7}, "Te 5p": {"electrons_per_atom": 1.1, "centre_eV": -5.31, "lower_mark_eV": -6.2, "upper_mark_eV": -3.5}, "O 2p": {"electrons_per_atom": 4.7, "centre_eV": -2.19, "lower_mark_eV": -5.2, "upper_mark_eV": -0.5}}, "shares_within_0.3_eV_of_the_valence_band_top_percent": {"O 2p": 94, "U 5f": 2, "the rest": 3}, "shares_within_0.3_eV_of_the_conduction_band_bottom_percent": {"U 5f": 97, "O 2p": 1, "Te 5s": 1, "the rest": 1}, "shares_of_the_highest_filled_state_percent": {"O 2p": 92, "U 5f": 2, "the rest": 6}, "shares_of_the_lowest_empty_state_percent": {"U 5f": 99, "the rest": 1}}, "ground_state": {"method": "r²SCAN", "program": "our DFT code", "energy_above_hull_meV_per_atom": 0, "magnetic_order": "none"}, "run_times": {"this_property": ["Our DFT code, r²SCAN single point with density of states (16 atoms, 100 k-points, 700-point k-mesh for the density of states): 51 s on 16 vCPUs (Intel Xeon)."]}}